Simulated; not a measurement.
{"series": "Ordered monolayers: R = octyl; bare RuAl(110); 3.19 molecules per nm²", "what_changes": "the head", "about": "These values are gathered from the members' own records, and the series may have further members that aren't given here. A pair of members is compared in the methods that have both. The methods disagree on it if two put it in opposite orders, each by more than any stated margin, and it's otherwise too close to tell if one is within that margin. Signs are counted likewise. A percentage is null where the mean size is within the margin. Agreement between methods doesn't show that they're right.", "quantities": [{"quantity": "the energy of the equation, per molecule, in eV", "methods_and_checks": ["Plane-wave PAW DFT in VASP 6.6.1, at 0 K with no vibrations. rev-vdW-DF2 relaxed the structures, and r²SCAN+rVV10, optB88-vdW and BEEF-vdW are single points on those. These calculations missed our marks against measured monolayers, as their changes of work function are off by 69 to 87%, mostly too negative, and their energies are unchecked. A second, harder search of 55 random layers found a packing over 0.1 eV lower for 3 of them, by up to 0.3 eV (16%). It moved their changes of work function, which depend strongly on the packing, by about 0.14 eV (12%) on average, and by up to 1.6 eV."], "members": [{"member": "R–COOH → RCOO* + ½ H₂", "rev-vdW-DF2": -1.84, "r²SCAN+rVV10": -1.88, "optB88-vdW": -2.19, "BEEF-vdW": -1.57}, {"member": "R–C≡CH → RCC* + ½ H₂", "rev-vdW-DF2": -2.69, "r²SCAN+rVV10": -2.85, "optB88-vdW": -2.77, "BEEF-vdW": -2.05}, {"member": "R–NH₂ → RNH₂*", "rev-vdW-DF2": -1.71, "r²SCAN+rVV10": -1.81, "optB88-vdW": -1.94, "BEEF-vdW": -1.2}, {"member": "R–OH → RO* + ½ H₂", "rev-vdW-DF2": -1.63, "r²SCAN+rVV10": -1.65, "optB88-vdW": -1.93, "BEEF-vdW": -1.21}, {"member": "R–PO(OH)₂ → RPO₃* + H₂", "note": "The molecules have pulled 1 Al a cell out of the face, so they may go on to etch it.", "rev-vdW-DF2": -3.15, "r²SCAN+rVV10": -3.22, "optB88-vdW": -3.69, "BEEF-vdW": -2.68}, {"member": "R–PO(OH)₂ → RPO₃H* + ½ H₂", "rev-vdW-DF2": -2.56, "r²SCAN+rVV10": -2.65, "optB88-vdW": -2.95, "BEEF-vdW": -2.06}, {"member": "R–SH → RS* + ½ H₂", "rev-vdW-DF2": -2.76, "r²SCAN+rVV10": -2.88, "optB88-vdW": -2.91, "BEEF-vdW": -2.25}, {"member": "R–SO₃H → RSO₃* + ½ H₂", "rev-vdW-DF2": -2.19, "r²SCAN+rVV10": -2.33, "optB88-vdW": -2.55, "BEEF-vdW": -1.81}], "agreement": {"margin": 0.1, "all methods": {"on_each_member's_sign": {"agree": 8, "disagree": 0}, "on_each_pair's_order": {"agree": 23, "disagree": 1, "too_close_to_tell": 4}}, "r²SCAN+rVV10 against rev-vdW-DF2": {"on_each_member's_sign": {"agree": 8, "disagree": 0}, "on_each_pair's_order": {"agree": 25, "disagree": 0, "too_close_to_tell": 3}, "mean_difference": -0.0925, "mean_absolute_difference_as_percent_of_the_mean_size": 4.0, "mean_absolute_difference_in_changes_between_members_as_percent_of_their_mean_size": 8.7}, "optB88-vdW against rev-vdW-DF2": {"on_each_member's_sign": {"agree": 8, "disagree": 0}, "on_each_pair's_order": {"agree": 24, "disagree": 1, "too_close_to_tell": 3}, "mean_difference": -0.3, "mean_absolute_difference_as_percent_of_the_mean_size": 13.0, "mean_absolute_difference_in_changes_between_members_as_percent_of_their_mean_size": 25.8}, "BEEF-vdW against rev-vdW-DF2": {"on_each_member's_sign": {"agree": 8, "disagree": 0}, "on_each_pair's_order": {"agree": 25, "disagree": 0, "too_close_to_tell": 3}, "mean_difference": 0.462, "mean_absolute_difference_as_percent_of_the_mean_size": 20.0, "mean_absolute_difference_in_changes_between_members_as_percent_of_their_mean_size": 18.8}}}, {"quantity": "the change of work function, in eV", "methods_and_checks": ["Plane-wave PAW DFT in VASP 6.6.1, at 0 K with no vibrations. rev-vdW-DF2 relaxed the structures, and r²SCAN+rVV10, optB88-vdW and BEEF-vdW are single points on those. These calculations missed our marks against measured monolayers, as their changes of work function are off by 69 to 87%, mostly too negative, and their energies are unchecked. A second, harder search of 55 random layers found a packing over 0.1 eV lower for 3 of them, by up to 0.3 eV (16%). It moved their changes of work function, which depend strongly on the packing, by about 0.14 eV (12%) on average, and by up to 1.6 eV."], "members": [{"member": "R–COOH → RCOO* + ½ H₂", "rev-vdW-DF2": -1.28, "r²SCAN+rVV10": -1.33, "optB88-vdW": -1.24, "BEEF-vdW": -1.18}, {"member": "R–C≡CH → RCC* + ½ H₂", "rev-vdW-DF2": -1.06, "r²SCAN+rVV10": -1.11, "optB88-vdW": -1.02, "BEEF-vdW": -0.96}, {"member": "R–NH₂ → RNH₂*", "rev-vdW-DF2": -2.31, "r²SCAN+rVV10": -2.38, "optB88-vdW": -2.3, "BEEF-vdW": -2.26}, {"member": "R–OH → RO* + ½ H₂", "rev-vdW-DF2": -1.53, "r²SCAN+rVV10": -1.57, "optB88-vdW": -1.51, "BEEF-vdW": -1.46}, {"member": "R–PO(OH)₂ → RPO₃* + H₂", "note": "The molecules have pulled 1 Al a cell out of the face, so they may go on to etch it.", "rev-vdW-DF2": -1.19, "r²SCAN+rVV10": -1.22, "optB88-vdW": -1.16, "BEEF-vdW": -1.1}, {"member": "R–PO(OH)₂ → RPO₃H* + ½ H₂", "rev-vdW-DF2": -1.39, "r²SCAN+rVV10": -1.41, "optB88-vdW": -1.36, "BEEF-vdW": -1.28}, {"member": "R–SH → RS* + ½ H₂", "rev-vdW-DF2": -1.04, "r²SCAN+rVV10": -1.07, "optB88-vdW": -1.0, "BEEF-vdW": -0.94}, {"member": "R–SO₃H → RSO₃* + ½ H₂", "rev-vdW-DF2": -0.88, "r²SCAN+rVV10": -0.85, "optB88-vdW": -0.84, "BEEF-vdW": -0.74}], "agreement": {"margin": 0.3, "all methods": {"on_each_member's_sign": {"agree": 8, "disagree": 0}, "on_each_pair's_order": {"agree": 15, "disagree": 0, "too_close_to_tell": 13}}, "r²SCAN+rVV10 against rev-vdW-DF2": {"on_each_member's_sign": {"agree": 8, "disagree": 0}, "on_each_pair's_order": {"agree": 15, "disagree": 0, "too_close_to_tell": 13}, "mean_difference": -0.0325, "mean_absolute_difference_as_percent_of_the_mean_size": 3.0, "mean_absolute_difference_in_changes_between_members_as_percent_of_their_mean_size": 6.8}, "optB88-vdW against rev-vdW-DF2": {"on_each_member's_sign": {"agree": 8, "disagree": 0}, "on_each_pair's_order": {"agree": 16, "disagree": 0, "too_close_to_tell": 12}, "mean_difference": 0.0313, "mean_absolute_difference_as_percent_of_the_mean_size": 2.3, "mean_absolute_difference_in_changes_between_members_as_percent_of_their_mean_size": 2.6}, "BEEF-vdW against rev-vdW-DF2": {"on_each_member's_sign": {"agree": 8, "disagree": 0}, "on_each_pair's_order": {"agree": 16, "disagree": 0, "too_close_to_tell": 12}, "mean_difference": 0.095, "mean_absolute_difference_as_percent_of_the_mean_size": 7.1, "mean_absolute_difference_in_changes_between_members_as_percent_of_their_mean_size": 6.4}}}]}